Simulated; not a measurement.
{"series": "Adsorption of SiH4 on AlN(0001)", "what_changes": "how the surface is ended", "about": "These values are gathered from the members' own records, and the series may have further members that aren't given here. A pair of members is compared in the methods that have both. The methods disagree on it if two put it in opposite orders, each by more than any stated margin, and it's otherwise too close to tell if one is within that margin. Signs are counted likewise. A percentage is null where the mean size is within the margin. Agreement between methods doesn't show that they're right.", "quantities": [{"quantity": "adsorption energy, in eV", "methods_and_checks": ["Plane-wave PAW DFT, with one adsorbate in a periodic slab's cell. A learned potential proposed the poses, r²SCAN+rVV10 relaxed the best, and the other functionals took its lowest structure, which they relaxed again on metals and left as it was elsewhere, so another form may be lower in them. Each value is for the lowest structure found in which the adsorbate stays whole, counted from the clean slab and the free adsorbate, and is negative for binding. A member that reacted in every start, or in effect in its lowest structure, is missing. Reactions weren't searched for and no barrier was calculated, so a member with no remark on a lower product may be only metastable too. Members can also differ in their cell, as each one's coverage shows, and unlike surfaces in their slab's thickness and in how fully they're ended."], "members": [{"member": "AlN(0001), with three F for every four top Al atoms", "note": "1.0 per nm²; H bonded to the surface's Al at 1.75 Å, with 4 Al–F bonds of the slab opened; its class is unchecked against measurements", "r²SCAN+rVV10": -0.84, "rev-vdW-DF2": -0.67, "RPBE-D3": -0.79, "HSE06-D3": -0.95, "ωB97M-V": -0.72}, {"member": "AlN(0001), with NH₂ on three in four of the top Al atoms and NH₃ on the rest", "note": "1.0 per nm²; no bond to the surface; its class is unchecked against measurements", "r²SCAN+rVV10": -0.23, "rev-vdW-DF2": -0.2, "RPBE-D3": -0.23, "HSE06-D3": -0.27, "ωB97M-V": -0.26}, {"member": "AlN(0001), with OH on three in four of the top Al atoms and H₂O on the rest", "note": "1.0 per nm²; no bond to the surface; counted from a metastable form of the clean slab; its class is unchecked against measurements", "r²SCAN+rVV10": -0.22, "rev-vdW-DF2": -0.19, "RPBE-D3": -0.21, "HSE06-D3": -0.26, "ωB97M-V": -0.24}], "agreement": {"margin": 0.05, "all methods": {"on_each_member's_sign": {"agree": 3, "disagree": 0}, "on_each_pair's_order": {"agree": 2, "disagree": 0, "too_close_to_tell": 1}}, "rev-vdW-DF2 against r²SCAN+rVV10": {"on_each_member's_sign": {"agree": 3, "disagree": 0}, "on_each_pair's_order": {"agree": 2, "disagree": 0, "too_close_to_tell": 1}, "mean_difference": 0.0767, "mean_absolute_difference_as_percent_of_the_mean_size": 17.8, "mean_absolute_difference_in_changes_between_members_as_percent_of_their_mean_size": 22.6}, "RPBE-D3 against r²SCAN+rVV10": {"on_each_member's_sign": {"agree": 3, "disagree": 0}, "on_each_pair's_order": {"agree": 2, "disagree": 0, "too_close_to_tell": 1}, "mean_difference": 0.02, "mean_absolute_difference_as_percent_of_the_mean_size": 4.7, "mean_absolute_difference_in_changes_between_members_as_percent_of_their_mean_size": 8.1}, "HSE06-D3 against r²SCAN+rVV10": {"on_each_member's_sign": {"agree": 3, "disagree": 0}, "on_each_pair's_order": {"agree": 2, "disagree": 0, "too_close_to_tell": 1}, "mean_difference": -0.0633, "mean_absolute_difference_as_percent_of_the_mean_size": 14.7, "mean_absolute_difference_in_changes_between_members_as_percent_of_their_mean_size": 11.3}, "ωB97M-V against r²SCAN+rVV10": {"on_each_member's_sign": {"agree": 3, "disagree": 0}, "on_each_pair's_order": {"agree": 2, "disagree": 0, "too_close_to_tell": 1}, "mean_difference": 0.0233, "mean_absolute_difference_as_percent_of_the_mean_size": 13.2, "mean_absolute_difference_in_changes_between_members_as_percent_of_their_mean_size": 24.2}}}]}